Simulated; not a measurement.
{"material": "amorphous Si₄₉Sr₂₆Sc₂₅ oxynitride with 22% N", "family": "silicate, aluminate and oxynitride glasses", "design": {"Al": 0, "Mg": 0, "Sr": 26, "La": 0, "Y": 0, "Sc": 25, "Ta": 0, "Ti": 0, "nitrogen": 22}, "nominal_atomic_percent": {"Si": 19.96, "Sr": 10.59, "Sc": 10.18, "O": 46.23, "N": 13.04}, "method": "One small cell of this glass, which a learned potential quenched from the melt. r²SCAN in the DFT code relaxed the atoms without spin, in a cell whose volume the potential had set, and HSE06 was run on the result. A gap lies between a cell's highest filled and lowest empty levels at Γ, so tail and defect states count. The formation energy is from the elements' crystals and O₂ and N₂ molecules, with no correction. The quench is many orders of magnitude faster than any real melt's, and the glass has no hydrogen or pores, so a deposited film may be denser or lighter. This composition may crystallise, unmix or lose nitrogen when it is really melted.", "check_against_measurements": "None of these values has been checked against measurements.", "atoms_in_the_cell": {"N": 10, "O": 36, "Sc": 8, "Si": 15, "Sr": 9}, "shows_crystalline_order": false, "formation_energy_ev_per_atom": -2.84, "r2scan_gap_ev": 3.587, "hse06_gap_ev": 4.512, "relaxation": {"converged": true, "steps": 7, "energy_change_ev": -0.142, "largest_force_left_ev_per_angstrom": 0.045}, "structure_from_the_learned_potential": {"cubic_cell_side_angstrom": 10.267, "positions_angstrom": {"N": [[5.742, 3.168, 1.438], [9.526, 6.366, 7.001], [6.761, 5.058, 3.496], [1.694, 7.538, 6.892], [7.998, 0.064, 2.506], [8.126, 2.801, 3.078], [6.988, 7.797, 2.247], [3.5, 7.639, 0.22], [0.766, 5.881, 4.621], [1.554, 5.651, 9.683]], "O": [[6.548, 8.705, 9.345], [4.063, 8.841, 7.295], [3.748, 5.007, 0.861], [8.985, 1.83, 0.601], [0.209, 1.266, 2.727], [9.009, 6.916, 9.728], [2.818, 9.156, 4.962], [3.067, 0.26, 10.073], [1.964, 0.104, 7.126], [5.766, 9.185, 4.123], [5.968, 4.089, 6.642], [5.379, 9.718, 1.717], [4.163, 5.98, 5.511], [9.65, 0.809, 6.328], [6.298, 5.802, 0.887], [7.583, 9.566, 6.341], [0.114, 3.967, 8.074], [6.447, 2.176, 8.329], [3.581, 1.184, 3.554], [2.294, 9.292, 2.031], [3.232, 2.658, 5.631], [9.924, 8.494, 5.336], [8.828, 3.998, 5.814], [5.101, 0.864, 5.877], [0.437, 4.176, 2.502], [1.034, 8.802, 10.083], [8.816, 5.92, 2.212], [1.913, 2.846, 9.51], [5.62, 2.744, 4.177], [7.924, 4.498, 8.305], [6.371, 7.128, 6.795], [9.461, 8.993, 7.967], [2.75, 4.378, 3.491], [2.71, 4.446, 7.538], [1.767, 6.435, 2.016], [5.383, 4.452, 9.203]], "Sc": [[5.606, 7.966, 0.569], [7.847, 7.625, 8.256], [6.032, 5.656, 5.446], [0.458, 7.326, 8.743], [5.691, 9.067, 6.127], [3.802, 9.49, 3.262], [2.745, 4.685, 5.499], [9.097, 4.513, 3.79]], "Si": [[7.209, 6.178, 2.288], [2.552, 9.122, 0.413], [2.586, 8.964, 6.581], [0.395, 7.035, 5.876], [8.931, 1.486, 2.246], [2.635, 6.211, 0.615], [5.284, 4.503, 0.594], [6.517, 3.381, 2.932], [4.383, 1.869, 4.805], [6.686, 9.354, 2.754], [9.194, 4.737, 7.209], [1.645, 4.235, 8.724], [6.441, 3.76, 8.132], [1.45, 5.281, 3.16], [9.2, 9.532, 6.441]], "Sr": [[1.275, 0.96, 4.849], [4.033, 6.51, 7.96], [9.811, 8.321, 1.87], [7.458, 1.849, 5.776], [2.384, 2.424, 1.684], [0.415, 0.781, 8.947], [3.767, 1.566, 8.016], [6.701, 0.962, 0.159], [9.368, 4.457, 0.306]]}}, "structure_relaxed_by_dft": {"cubic_cell_side_angstrom": 10.267, "positions_angstrom": {"N": [[5.838, 3.208, 1.418], [9.53, 6.358, 7.001], [6.77, 5.077, 3.529], [1.686, 7.54, 6.909], [7.96, 0.096, 2.5], [8.169, 2.819, 3.078], [7.008, 7.814, 2.273], [3.494, 7.659, 0.213], [0.802, 5.849, 4.625], [1.559, 5.66, 9.675]], "O": [[6.541, 8.718, 9.365], [4.051, 8.848, 7.281], [3.77, 5.011, 0.841], [8.994, 1.805, 0.606], [0.212, 1.239, 2.733], [8.984, 6.959, 9.703], [2.804, 9.157, 4.966], [3.039, 0.26, 10.028], [1.941, 0.105, 7.121], [5.743, 9.175, 4.142], [5.938, 4.05, 6.654], [5.365, 9.686, 1.734], [4.162, 5.98, 5.493], [9.631, 0.787, 6.247], [6.295, 5.858, 0.903], [7.589, 9.508, 6.381], [0.094, 3.947, 8.112], [6.466, 2.171, 8.373], [3.627, 1.17, 3.537], [2.295, 9.356, 2.013], [3.254, 2.645, 5.607], [9.927, 8.464, 5.335], [8.867, 3.96, 5.826], [5.119, 0.877, 5.879], [0.412, 4.19, 2.487], [1.01, 8.815, 10.101], [8.806, 5.922, 2.206], [1.921, 2.85, 9.52], [5.646, 2.73, 4.157], [7.923, 4.489, 8.296], [6.349, 7.118, 6.804], [9.487, 9.008, 7.954], [2.734, 4.33, 3.47], [2.65, 4.44, 7.5], [1.803, 6.421, 2.02], [5.414, 4.476, 9.206]], "Sc": [[5.615, 7.977, 0.597], [7.841, 7.695, 8.229], [6.029, 5.639, 5.482], [0.435, 7.346, 8.756], [5.683, 9.061, 6.133], [3.777, 9.471, 3.277], [2.77, 4.667, 5.47], [9.099, 4.53, 3.805]], "Si": [[7.208, 6.197, 2.318], [2.537, 9.134, 0.407], [2.569, 8.967, 6.584], [0.411, 7.006, 5.873], [8.947, 1.482, 2.25], [2.647, 6.214, 0.607], [5.315, 4.538, 0.594], [6.558, 3.414, 2.945], [4.412, 1.863, 4.79], [6.672, 9.363, 2.784], [9.201, 4.728, 7.21], [1.635, 4.233, 8.729], [6.449, 3.752, 8.14], [1.457, 5.265, 3.143], [9.213, 9.517, 6.418]], "Sr": [[1.294, 0.991, 4.857], [3.988, 6.518, 7.953], [9.732, 8.304, 1.847], [7.479, 1.843, 5.749], [2.327, 2.351, 1.687], [0.419, 0.793, 8.961], [3.761, 1.553, 7.985], [6.685, 0.968, 0.195], [9.331, 4.464, 0.327]]}}, "run_times": ["a learned potential's quench at 7 K/ps in LAMMPS, 4 melts to a run, 4 runs (398 to 402 atoms): 4,528 to 4,970 s each on 4 vCPUs (AMD EPYC).", "a learned potential's quench of 6 small cells in LAMMPS (79 atoms): 316 s on 4 vCPUs (AMD EPYC).", "r²SCAN relaxation, 6 runs (78 to 81 atoms): 37 to 78 s each on 16 vCPUs (AMD EPYC).", "r²SCAN single point, 6 runs (78 to 81 atoms): 6 to 10 s each on 16 vCPUs (AMD EPYC).", "HSE06 single point, 6 runs (78 to 81 atoms): 13 to 22 s each on 16 vCPUs (AMD EPYC)."]}